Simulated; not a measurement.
{"series": "Selective deposition: Hf(NO₃)₄ [tetrakis(nitrato)hafnium] on a layer of each inhibitor on bare W(110)", "what_changes": "the inhibitor", "about": "These values are gathered from the members' own records, and the series may have further members that aren't given here. A pair of members is compared in the methods that have both. The methods disagree on it if two put it in opposite orders, each by more than any stated margin, and it's otherwise too close to tell if one is within that margin. Signs are counted likewise. A percentage is null where the mean size is within the margin. Agreement between methods doesn't show that they're right.", "quantities": [{"quantity": "the whole precursor's adsorption energy on the full layer, in eV", "methods_and_checks": ["Plane-wave PAW DFT on slabs in the DFT code. Learned potentials proposed the structures, r²SCAN+rVV10 converged them, and any other method is a single point on those. Energies have no zero-point terms. Each member has the fastest of its searched reactions, by transition-state theory at 250 °C and 10 Pa, so the sort can change along the series. A product can fall back until its by-product leaves, or until a further step uses it up, which is assumed to take a second. An H atom that splits off an arriving molecule on a metal is assumed not to return. The layer is one packing in a small periodic cell, on an ideal slab, and a missing molecule repeats in every cell. A real layer has a range of gaps, and boundaries and dirt, and can spread aside to make room. A co-reactant can also change it, as by hydrolysing a silane's remaining ligands. So these numbers don't say whether a real film grows. No barrier in a layer has been checked against a measurement. Forty cases on layers were searched again, from another seed and with twice the effort. In r²SCAN+rVV10, 76 bound states moved by 0.06 eV on average (5% of the binding), and three were lower by 0.2 to 0.9 eV. 126 reactions' tops moved by 0.15 eV (13% of their mean distance from the gas's level): 12 were lower by 0.2 to 1.3 eV, and 14 higher by 0.2 to 1.0. So the fastest rate at 250 °C moved over a hundredfold on 17 of 75 faces. Both searches share their potentials and their rules for sites, and can miss the same path. These are calculated steps on ideal slabs, and no forecast of whether or where a film grows, even where the methods agree. A rule that we built on such steps called 22 of 50 published cases of selective deposition rightly (44%), where always saying “no selectivity” gets 25."], "members": [{"member": "AcOH [acetic acid]", "note": "It's held by a transfer of charge, with no bond, and so this depends on its coverage.", "r²SCAN+rVV10": -0.93, "rev-vdW-DF2": -0.89, "optB88-vdW": -1.13}, {"member": "Hacac [acetylacetone (enol)]", "r²SCAN+rVV10": -0.83, "rev-vdW-DF2": -0.73, "optB88-vdW": -1.01}, {"member": "SiMe₂(NMe₂)₂ [bis(dimethylamino)dimethylsilane]", "note": "It's held by a transfer of charge, with no bond, and so this depends on its coverage.", "r²SCAN+rVV10": -0.96, "rev-vdW-DF2": -0.88, "optB88-vdW": -1.14}, {"member": "SiMe₃(NMe₂) [(dimethylamino)trimethylsilane]", "note": "It's held by a transfer of charge, with no bond, and so this depends on its coverage.", "r²SCAN+rVV10": -1.11, "rev-vdW-DF2": -1.06, "optB88-vdW": -1.38}, {"member": "aniline", "note": "It's held by a transfer of charge, with no bond, and so this depends on its coverage.", "r²SCAN+rVV10": -1.22, "rev-vdW-DF2": -1.12, "optB88-vdW": -1.43}]}, {"quantity": "the energy of the fastest reaction's top on the full layer, from the reactants, in eV", "methods_and_checks": ["Plane-wave PAW DFT on slabs in the DFT code. Learned potentials proposed the structures, r²SCAN+rVV10 converged them, and any other method is a single point on those. Energies have no zero-point terms. Each member has the fastest of its searched reactions, by transition-state theory at 250 °C and 10 Pa, so the sort can change along the series. A product can fall back until its by-product leaves, or until a further step uses it up, which is assumed to take a second. An H atom that splits off an arriving molecule on a metal is assumed not to return. The layer is one packing in a small periodic cell, on an ideal slab, and a missing molecule repeats in every cell. A real layer has a range of gaps, and boundaries and dirt, and can spread aside to make room. A co-reactant can also change it, as by hydrolysing a silane's remaining ligands. So these numbers don't say whether a real film grows. No barrier in a layer has been checked against a measurement. Forty cases on layers were searched again, from another seed and with twice the effort. In r²SCAN+rVV10, 76 bound states moved by 0.06 eV on average (5% of the binding), and three were lower by 0.2 to 0.9 eV. 126 reactions' tops moved by 0.15 eV (13% of their mean distance from the gas's level): 12 were lower by 0.2 to 1.3 eV, and 14 higher by 0.2 to 1.0. So the fastest rate at 250 °C moved over a hundredfold on 17 of 75 faces. Both searches share their potentials and their rules for sites, and can miss the same path. These are calculated steps on ideal slabs, and no forecast of whether or where a film grows, even where the methods agree. A rule that we built on such steps called 22 of 50 published cases of selective deposition rightly (44%), where always saying “no selectivity” gets 25."], "members": [{"member": "AcOH [acetic acid]", "note": "Hf(NO₃)₄ → HfN₄O₁₂*, with its ring open, where the product has changes beyond this equation (1 O parted from the Hf and 1 more N–O bond parted). Its top is a constrained structure, and no saddle. Somewhere on its path inhibitors have moved across the face, with no barrier calculated for that. Somewhere on its path other bonds changed too, or an inhibitor was pushed up.", "r²SCAN+rVV10": 0.56, "rev-vdW-DF2": 1.03, "optB88-vdW": 0.67}, {"member": "Hacac [acetylacetone (enol)]", "note": "Hf(NO₃)₄ → HfN₄O₁₂*, with its ring open, where the product has changes beyond this equation (1 more N–O bond parted). It's taken to have no barrier, which DFT didn't test. Somewhere on its path other bonds changed too, or an inhibitor was pushed up."}, {"member": "SiMe₂(NMe₂)₂ [bis(dimethylamino)dimethylsilane]", "note": "Hf(NO₃)₄ → HfN₄O₁₂*, with its ring open, where the product has changes beyond this equation (1 O parted from the Hf and 2 more N–O bonds parted). Its product has a HfN₃O₁₀ with no bond to the face or the layer. Whether that would stay wasn't calculated. Somewhere on its path other bonds changed too, or an inhibitor was pushed up.", "r²SCAN+rVV10": -2.81, "rev-vdW-DF2": -2.51, "optB88-vdW": -2.85}, {"member": "SiMe₃(NMe₂) [(dimethylamino)trimethylsilane]", "note": "Hf(NO₃)₄ → HfN₄O₁₂*, with its ring open, where the product has changes beyond this equation (1 more N–O bond parted). It's taken to have no barrier, which DFT didn't test. Somewhere on its path inhibitors have moved across the face, with no barrier calculated for that. Somewhere on its path other bonds changed too, or an inhibitor was pushed up."}, {"member": "aniline", "note": "Hf(NO₃)₄ → HfN₄O₁₂*, with its ring open. Its top is a constrained structure, and no saddle. Somewhere on its path inhibitors have moved across the face, with no barrier calculated for that.", "r²SCAN+rVV10": -2.75, "rev-vdW-DF2": -2.38, "optB88-vdW": -2.8}]}, {"quantity": "the whole precursor's adsorption energy on the layer with one molecule missing, in eV", "methods_and_checks": ["Plane-wave PAW DFT on slabs in the DFT code. Learned potentials proposed the structures, r²SCAN+rVV10 converged them, and any other method is a single point on those. Energies have no zero-point terms. Each member has the fastest of its searched reactions, by transition-state theory at 250 °C and 10 Pa, so the sort can change along the series. A product can fall back until its by-product leaves, or until a further step uses it up, which is assumed to take a second. An H atom that splits off an arriving molecule on a metal is assumed not to return. The layer is one packing in a small periodic cell, on an ideal slab, and a missing molecule repeats in every cell. A real layer has a range of gaps, and boundaries and dirt, and can spread aside to make room. A co-reactant can also change it, as by hydrolysing a silane's remaining ligands. So these numbers don't say whether a real film grows. No barrier in a layer has been checked against a measurement. Forty cases on layers were searched again, from another seed and with twice the effort. In r²SCAN+rVV10, 76 bound states moved by 0.06 eV on average (5% of the binding), and three were lower by 0.2 to 0.9 eV. 126 reactions' tops moved by 0.15 eV (13% of their mean distance from the gas's level): 12 were lower by 0.2 to 1.3 eV, and 14 higher by 0.2 to 1.0. So the fastest rate at 250 °C moved over a hundredfold on 17 of 75 faces. Both searches share their potentials and their rules for sites, and can miss the same path. These are calculated steps on ideal slabs, and no forecast of whether or where a film grows, even where the methods agree. A rule that we built on such steps called 22 of 50 published cases of selective deposition rightly (44%), where always saying “no selectivity” gets 25."], "members": [{"member": "AcOH [acetic acid]", "note": "It's held by a transfer of charge, with no bond, and so this depends on its coverage.", "r²SCAN+rVV10": -1.07, "rev-vdW-DF2": -1.04, "optB88-vdW": -1.27}, {"member": "Hacac [acetylacetone (enol)]", "note": "No sound bound state of the whole precursor was found, but a pose reacted as DFT relaxed it."}, {"member": "SiMe₂(NMe₂)₂ [bis(dimethylamino)dimethylsilane]", "note": "No sound bound state of the whole precursor was found, but a pose reacted as DFT relaxed it."}, {"member": "SiMe₃(NMe₂) [(dimethylamino)trimethylsilane]", "note": "No sound bound state of the whole precursor was found, but a pose reacted as DFT relaxed it."}, {"member": "aniline", "note": "No sound bound state of the whole precursor was found, but a pose reacted as DFT relaxed it."}]}, {"quantity": "the energy of the fastest reaction's top on the layer with one molecule missing, from the reactants, in eV", "methods_and_checks": ["Plane-wave PAW DFT on slabs in the DFT code. Learned potentials proposed the structures, r²SCAN+rVV10 converged them, and any other method is a single point on those. Energies have no zero-point terms. Each member has the fastest of its searched reactions, by transition-state theory at 250 °C and 10 Pa, so the sort can change along the series. A product can fall back until its by-product leaves, or until a further step uses it up, which is assumed to take a second. An H atom that splits off an arriving molecule on a metal is assumed not to return. The layer is one packing in a small periodic cell, on an ideal slab, and a missing molecule repeats in every cell. A real layer has a range of gaps, and boundaries and dirt, and can spread aside to make room. A co-reactant can also change it, as by hydrolysing a silane's remaining ligands. So these numbers don't say whether a real film grows. No barrier in a layer has been checked against a measurement. Forty cases on layers were searched again, from another seed and with twice the effort. In r²SCAN+rVV10, 76 bound states moved by 0.06 eV on average (5% of the binding), and three were lower by 0.2 to 0.9 eV. 126 reactions' tops moved by 0.15 eV (13% of their mean distance from the gas's level): 12 were lower by 0.2 to 1.3 eV, and 14 higher by 0.2 to 1.0. So the fastest rate at 250 °C moved over a hundredfold on 17 of 75 faces. Both searches share their potentials and their rules for sites, and can miss the same path. These are calculated steps on ideal slabs, and no forecast of whether or where a film grows, even where the methods agree. A rule that we built on such steps called 22 of 50 published cases of selective deposition rightly (44%), where always saying “no selectivity” gets 25."], "members": [{"member": "AcOH [acetic acid]", "note": "Hf(NO₃)₄ → HfN₄O₁₂*, with its ring open, where the product has changes beyond this equation (1 O parted from the Hf). Somewhere on its path inhibitors have moved across the face, with no barrier calculated for that.", "r²SCAN+rVV10": -1.45, "rev-vdW-DF2": -1.01, "optB88-vdW": -1.42}, {"member": "Hacac [acetylacetone (enol)]", "note": "Hf(NO₃)₄ → HfN₄O₁₂*, with its ring open, where the product has changes beyond this equation (5 more N–O bonds parted). It's taken to have no barrier, which DFT didn't test. Somewhere on its path other bonds changed too, or an inhibitor was pushed up."}, {"member": "SiMe₂(NMe₂)₂ [bis(dimethylamino)dimethylsilane]", "note": "Hf(NO₃)₄ → HfN₄O₁₂*, with its ring open, where the product has changes beyond this equation (1 O parted from the Hf and 5 more N–O bonds parted). It's taken to have no barrier, which DFT didn't test. Its product has a NO with no bond to the face or the layer. Whether that would stay wasn't calculated. Somewhere on its path other bonds changed too, or an inhibitor was pushed up."}, {"member": "SiMe₃(NMe₂) [(dimethylamino)trimethylsilane]", "note": "Hf(NO₃)₄ → HfN₄O₁₂*, with its ring open, where the product has changes beyond this equation (1 O parted from the Hf and 4 more N–O bonds parted). It's taken to have no barrier, which DFT didn't test. Somewhere on its path other bonds changed too, or an inhibitor was pushed up."}, {"member": "aniline", "note": "Hf(NO₃)₄ → HfN₄O₁₂*, with its ring open, where the product has changes beyond this equation (1 more N–O bond parted). It's taken to have no barrier, which DFT didn't test. Somewhere on its path other bonds changed too, or an inhibitor was pushed up."}]}]}